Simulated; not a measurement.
{"series": "Crystals of B and Hf", "what_changes": "the composition, and with it the structure", "about": "These values are gathered from the members' own records, and the series may have further members that aren't given here. A pair of members is compared in the methods that have both. The methods disagree on it if two put it in opposite orders, each by more than any stated margin, and it's otherwise too close to tell if one is within that margin. Signs are counted likewise. A percentage is null where the mean size is within the margin. Agreement between methods doesn't show that they're right.", "quantities": [{"quantity": "the static energy of formation from the elements, in eV an atom", "methods_and_checks": ["Plane-wave PAW DFT, with no Hubbard U or spin–orbit coupling. rev-vdW-DF2 made the structures, and the other functionals are single points on those. Each energy had a search for lower electronic states, and is extrapolated to no smearing. optB88-vdW is close kin to rev-vdW-DF2, so their agreement shows little, and RPBE has no dispersion, which leaves layered and molecular crystals strained or unbound. B is counted from α-boron. This sort of solid hasn't been checked against measurements here."], "members": [{"member": "HfB12 in Fm-3m (225)", "rev-vdW-DF2": -0.199, "r²SCAN+rVV10": -0.2, "optB88-vdW": -0.197, "RPBE": -0.184}, {"member": "HfB2 in P6/mmm (191)", "rev-vdW-DF2": -1.03, "r²SCAN+rVV10": -1.096, "optB88-vdW": -0.99, "RPBE": -0.981}], "agreement": {"margin": 0.01, "all methods": {"on_each_member's_sign": {"agree": 2, "disagree": 0}, "on_each_pair's_order": {"agree": 1, "disagree": 0}}, "r²SCAN+rVV10 against rev-vdW-DF2": {"on_each_member's_sign": {"agree": 2, "disagree": 0}, "on_each_pair's_order": {"agree": 1, "disagree": 0}, "mean_difference": -0.0335, "mean_absolute_difference_as_percent_of_the_mean_size": 5.5, "mean_absolute_difference_in_changes_between_members_as_percent_of_their_mean_size": 7.8}, "optB88-vdW against rev-vdW-DF2": {"on_each_member's_sign": {"agree": 2, "disagree": 0}, "on_each_pair's_order": {"agree": 1, "disagree": 0}, "mean_difference": 0.021, "mean_absolute_difference_as_percent_of_the_mean_size": 3.4, "mean_absolute_difference_in_changes_between_members_as_percent_of_their_mean_size": 4.6}, "RPBE against rev-vdW-DF2": {"on_each_member's_sign": {"agree": 2, "disagree": 0}, "on_each_pair's_order": {"agree": 1, "disagree": 0}, "mean_difference": 0.032, "mean_absolute_difference_as_percent_of_the_mean_size": 5.2, "mean_absolute_difference_in_changes_between_members_as_percent_of_their_mean_size": 4.1}}}]}